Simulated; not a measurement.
{"material": "Pmn2₁ Cu₂CdSiSe₄(010) on Fm-3m CaF₂(111)", "family": "junctions of semiconductors and insulators", "design": {"substrate": "CaF2", "film": "Cu2CdSiSe4", "fit": 1}, "method": "One abrupt interface between two stoichiometric slabs in vacuum, at 0 K, with the film strained to the substrate. Indices are on the axes of each space group's standard setting. Each crystal was relaxed beforehand in r²SCAN+rVV10 in VASP. The learned potential PET-MAD ranked its faces and endings, and with D3 chose the arrangement, and but for magnetic metals and some other magnets set the film's thinning and inner displacements and each slab's far face, which DFT holds as they are. r²SCAN+rVV10 in our DFT code (PAW, 480 eV, dipole correction) relaxed up to 6 Å on each side of the interface, and the same atoms of each slab alone, for up to three pairs of endings. The values are those of the pair with the highest work of separation less the cost of its two cuts, which is the potential's less what the bare slabs gain in DFT. Band edges are those of the unstrained bulk crystals in HSE06, plus any spin–orbit shift from r²SCAN in VASP, lined up by the atoms' potentials in each slab's middle, and followed to the interface along any field there.", "check_against_measurements": {"summary": "The valence offsets were compared with published measurements on 103 pairs, whatever face was measured, and the conduction offsets on 40, many of them derived from measured gaps. They were 0.91 and 0.93 eV off (root mean square). Half of the valence offsets were within 0.38 eV, but 19 missed by over 1 eV, and the worst by 3.9 eV. Sorted afterwards, those with a face that is said to be made neutral by a partly filled plane, or with a warning of a field, did no better than predicting no change, and those with a gap of over 6 eV were about 1.2 eV off. The work and the dipole are unchecked. About a fifth of the library was added after this comparison: most of its magnets, ordered alloys and semimetals, every crystal of over 24 atoms, and those with Pr, Nd or a noble gas.", "properties": {"valence offset": {"bar": "missed, with a mean error in a change of 0.92 eV, against a bar of 0.35 and 1.76 for predicting no change", "least_change_taken_as_resolved": "0.95 eV"}, "conduction offset": {"bar": "missed, with a mean error in a change of 0.70 eV, against a bar of 0.35 and 1.42 for predicting no change", "least_change_taken_as_resolved": "0.95 eV"}}}, "known_limit": "Our DFT code often warns that a k-mesh, which is shifted off Γ, lacks the crystal's symmetry. For 107 bulk crystals with that warning, the HSE06 gaps were within 0.1 eV of VASP's. Its effect on the slabs is untested.", "warnings": ["Nothing tests how far the two crystals would react in time, or whether this interface could be grown. Other faces, endings or oxygen contents can give very different values."], "substrate": {"formula": "CaF2", "space_group": "Fm-3m", "lattice_lengths_A": [5.427, 5.427, 5.427], "face": "(111)", "cells_in_the_ending": 1, "outer_planes_before_relaxing": "F, Ca at 0.8 Å, F at 1.6 Å", "on_the_relaxed_bare_face": "each element's outermost atom lies at a depth of 0.0 Å for F and 0.8 Å for Ca", "hse06_gap_eV": 9.49, "r2scan_rvv10_gap_without_spin_orbit_coupling_eV": 7.94, "spin_orbit_coupling_included": false, "bare_ionisation_energy_eV": 9.65, "bare_electron_affinity_eV": 0.16}, "film": {"formula": "Cu2CdSiSe4", "space_group": "Pmn2_1", "lattice_lengths_A": [7.989, 6.775, 6.556], "face": "(010)", "cells_in_the_ending": 1, "outer_planes_before_relaxing": "Cu₂Se₂, SiSe at 1.0 Å, CdSe at 1.3 Å", "on_the_relaxed_bare_face": "each element's outermost atom lies at a depth of 0.0 Å for Se, 0.9 Å for Cu, 1.2 Å for Si and 1.5 Å for Cd", "note": "The lattice lengths are the unstrained crystal's, and the bare levels the strained film's.", "hse06_gap_eV": 1.57, "r2scan_rvv10_gap_without_spin_orbit_coupling_eV": 0.8, "spin_orbit_coupling_included": true, "bare_ionisation_energy_eV": 5.56, "bare_electron_affinity_eV": 3.99}, "fit": "1 cell of Cu₂CdSiSe₄(010) on 4 of CaF₂(111), with [001] along [1-21], in 51.0 Å² and 136 atoms; the film is strained by +1.4% and −3.9% in the plane and +1.8% along its normal", "values": {"valence_offset_eV": 4.61, "conduction_offset_eV": -3.31, "work_of_separation_J_per_m2": 0.31, "shortest_distance_across_A": 2.34, "interface_dipole_eV": 0.52, "alignment": "straddling (type I), with the lower conduction edge in Cu₂CdSiSe₄ and the higher valence edge in Cu₂CdSiSe₄"}, "standard_errors": {}, "definitions": {"valence_offset_eV": "The film's valence edge less the substrate's.", "conduction_offset_eV": "The film's conduction edge less the substrate's.", "work_of_separation_J_per_m2": "The energy to part the interface into two relaxed slabs, with the film still strained.", "shortest_distance_across_A": "The shortest distance between an atom of the substrate and one of the film.", "interface_dipole_eV": "How far joining raises the film's levels against the substrate's, from where a common vacuum level puts them."}, "search": ["the learned potential PET-MAD, with D3's dispersion, relaxed 32 placings, and has a work of separation of 0.38 J/m² for this one", "CaF₂ ends, before relaxing and in one cell of its face, in F, Ca at 0.8 Å, F at 1.6 Å", "Cu₂CdSiSe₄ ends, before relaxing and in one cell of its face, in Cu₂Se₂, SiSe at 1.0 Å, CdSe at 1.3 Å"], "other_endings": [], "bonding": "shortest distance across 2.34 Å (Cu–F, the film's atom first); contacts within 1.17 times their covalent radii and 0.7 Å of both atoms' shortest: Se–Ca 3.9 per nm² at 3.36 Å", "structure": {"cell_A": [[0.0, 6.647, 0.0], [-7.675, 0.0, 0.0], [0.0, 0.0, 60.48]], "symbols": "F Ca F F Ca F F Ca F F Ca F F Ca F F Ca F F Ca F F Ca F F Ca F F Ca F F Ca F F Ca F F Ca F F Ca F F Ca F F Ca F F Ca F F Ca F F Ca F F Ca F F Ca F F Ca F F Ca F F Ca F Se Se Cu Cu Se Si Cd Se Se Cd Si Se Cu Cu Se Se Se Se Cu Cu Se Si Cd Se Se Cd Si Se Cu Cu Se Se Se Se Cu Cu Se Si Cd Se Se Cd Si Se Cu Cu Se Se Se Se Cu Cu Se Si Cd Se Se Cd Si Se Cu Cu Se Se", "substrate_atoms": 72, "positions_from_the_learned_potential_A": [[-3.83, 0.0, 7.83], [-1.92, 1.11, 8.64], [-3.83, 2.22, 9.43], [-1.92, 1.11, 10.97], [-3.84, 2.21, 11.75], [-3.84, 6.64, 12.54], [-3.84, 2.22, 14.11], [-3.84, 0.0, 14.9], [-1.92, 1.11, 15.68], [-3.84, 0.0, 17.24], [-1.92, 1.11, 18.03], [-3.84, 2.22, 18.81], [-1.92, 1.1, 20.4], [-3.84, 2.22, 21.15], [-3.85, 0.01, 21.99], [-3.83, 2.3, 23.51], [-3.83, 0.01, 24.28], [-1.93, 1.11, 24.99], [-5.75, 3.33, 7.83], [-3.84, 4.43, 8.64], [-5.75, 5.54, 9.43], [-3.84, 4.43, 10.97], [-5.76, 5.54, 11.75], [-5.76, 3.32, 12.54], [-5.76, 5.54, 14.11], [-5.76, 3.32, 14.9], [-3.84, 4.43, 15.68], [-5.76, 3.32, 17.24], [-3.84, 4.43, 18.03], [-5.76, 5.54, 18.81], [-3.84, 4.44, 20.4], [-5.76, 5.53, 21.16], [-5.76, 3.3, 21.95], [-5.76, 5.44, 23.55], [-5.76, 3.29, 24.28], [-3.78, 4.46, 25.31], [-7.67, 0.0, 7.83], [-5.75, 1.11, 8.64], [-7.67, 2.22, 9.43], [-5.76, 1.11, 10.97], [-0.0, 2.21, 11.75], [-7.67, 6.64, 12.54], [-7.67, 2.22, 14.11], [0.0, 0.0, 14.9], [-5.76, 1.11, 15.68], [0.0, 0.0, 17.24], [-5.76, 1.11, 18.03], [-7.67, 2.22, 18.81], [-5.76, 1.1, 20.4], [-0.0, 2.22, 21.15], [-7.67, 0.01, 21.99], [-0.02, 2.3, 23.52], [-0.01, 0.02, 24.29], [-5.76, 1.07, 24.85], [-1.91, 3.33, 7.83], [-7.67, 4.43, 8.64], [-1.91, 5.54, 9.43], [-7.67, 4.43, 10.97], [-1.92, 5.54, 11.75], [-1.92, 3.32, 12.54], [-1.92, 5.54, 14.11], [-1.92, 3.32, 14.9], [-7.67, 4.43, 15.68], [-1.92, 3.32, 17.24], [-7.67, 4.43, 18.03], [-1.92, 5.54, 18.81], [-7.67, 4.44, 20.4], [-1.92, 5.54, 21.15], [-1.92, 3.32, 21.94], [-1.92, 5.5, 23.52], [-1.92, 3.32, 24.25], [-0.07, 4.46, 25.31], [-3.7, 5.0, 52.65], [-0.15, 5.0, 52.65], [-3.82, 0.49, 51.78], [-0.04, 0.49, 51.77], [-1.93, 1.89, 51.8], [-1.93, 4.2, 51.48], [-5.76, 4.28, 51.19], [-5.77, 1.57, 51.08], [-1.92, 4.81, 49.25], [-1.94, 0.84, 49.3], [-5.77, 0.86, 48.92], [-5.76, 5.22, 48.75], [-3.81, 4.12, 47.96], [-0.03, 4.09, 47.94], [-3.99, 1.72, 47.8], [-7.55, 1.71, 47.8], [-3.71, 5.04, 45.71], [-0.15, 5.05, 45.71], [-3.87, 0.77, 45.57], [-7.65, 0.8, 45.56], [-1.93, 1.9, 44.72], [-1.93, 4.19, 44.55], [-5.76, 4.16, 44.31], [-5.75, 1.51, 44.28], [-1.91, 4.83, 42.34], [-1.93, 0.84, 42.31], [-5.77, 0.87, 42.07], [-5.76, 5.22, 41.9], [-3.81, 4.12, 41.06], [-0.03, 4.09, 41.05], [-3.99, 1.72, 40.91], [-7.55, 1.71, 40.91], [-3.71, 5.04, 38.82], [-0.15, 5.05, 38.82], [-3.87, 0.77, 38.68], [-7.65, 0.8, 38.67], [-1.93, 1.9, 37.83], [-1.93, 4.19, 37.66], [-5.76, 4.16, 37.42], [-5.75, 1.51, 37.38], [-1.91, 4.83, 35.45], [-1.93, 0.84, 35.42], [-5.77, 0.87, 35.18], [-5.76, 5.22, 35.01], [-3.81, 4.12, 34.17], [-0.03, 4.09, 34.16], [-3.99, 1.72, 34.02], [-7.55, 1.71, 34.02], [-3.71, 5.04, 31.93], [-0.15, 5.05, 31.93], [-3.9, 0.76, 31.79], [-7.63, 0.77, 31.78], [-1.93, 1.92, 31.06], [-1.93, 4.2, 30.77], [-5.77, 4.18, 30.46], [-5.76, 1.53, 30.54], [-1.94, 4.86, 28.57], [-1.92, 0.87, 28.67], [-5.77, 0.91, 28.32], [-5.78, 5.25, 28.06], [-3.87, 3.98, 27.52], [-0.02, 3.99, 27.5], [-3.94, 1.66, 27.22], [-7.59, 1.66, 27.22]], "relaxed_positions_A": [[-3.83, 0.0, 7.83], [-1.92, 1.11, 8.64], [-3.83, 2.22, 9.43], [-1.92, 1.11, 10.97], [-3.84, 2.21, 11.75], [-3.84, 6.64, 12.54], [-3.84, 2.22, 14.11], [-3.84, 0.0, 14.9], [-1.92, 1.11, 15.68], [-3.84, 0.0, 17.24], [-1.92, 1.11, 18.03], [-3.84, 2.22, 18.81], [-1.92, 1.09, 20.38], [-3.84, 2.22, 21.16], [-3.84, 0.01, 21.97], [-3.83, 2.3, 23.49], [-3.83, -0.0, 24.28], [-1.92, 1.09, 24.92], [-5.75, 3.33, 7.83], [-3.84, 4.43, 8.64], [-5.75, 5.54, 9.43], [-3.84, 4.43, 10.97], [-5.76, 5.54, 11.75], [-5.76, 3.32, 12.54], [-5.76, 5.54, 14.11], [-5.76, 3.32, 14.9], [-3.84, 4.43, 15.68], [-5.76, 3.32, 17.24], [-3.84, 4.43, 18.03], [-5.76, 5.54, 18.81], [-3.84, 4.44, 20.38], [-5.76, 5.53, 21.17], [-5.76, 3.3, 21.93], [-5.76, 5.42, 23.51], [-5.76, 3.29, 24.3], [-3.79, 4.46, 25.24], [-7.67, 0.0, 7.83], [-5.75, 1.11, 8.64], [-7.67, 2.22, 9.43], [-5.76, 1.11, 10.97], [-0.0, 2.21, 11.75], [-7.67, 6.64, 12.54], [-7.67, 2.22, 14.11], [0.0, 0.0, 14.9], [-5.76, 1.11, 15.68], [0.0, 0.0, 17.24], [-5.76, 1.11, 18.03], [-7.67, 2.22, 18.81], [-5.76, 1.09, 20.37], [0.0, 2.22, 21.16], [-7.67, 0.01, 21.97], [-0.02, 2.3, 23.49], [-0.01, -0.0, 24.28], [-5.76, 1.05, 24.77], [-1.91, 3.33, 7.83], [-7.67, 4.43, 8.64], [-1.91, 5.54, 9.43], [-7.67, 4.43, 10.97], [-1.92, 5.54, 11.75], [-1.92, 3.32, 12.54], [-1.92, 5.54, 14.11], [-1.92, 3.32, 14.9], [-7.67, 4.43, 15.68], [-1.92, 3.32, 17.24], [-7.67, 4.43, 18.03], [-1.92, 5.54, 18.81], [-7.67, 4.44, 20.38], [-1.92, 5.54, 21.15], [-1.92, 3.32, 21.91], [-1.92, 5.48, 23.48], [-1.92, 3.32, 24.26], [-0.06, 4.46, 25.24], [-3.7, 5.01, 52.64], [-0.15, 5.01, 52.64], [-3.82, 0.51, 51.77], [-0.04, 0.51, 51.76], [-1.93, 1.91, 51.79], [-1.92, 4.21, 51.46], [-5.76, 4.3, 51.18], [-5.77, 1.59, 51.07], [-1.91, 4.83, 49.24], [-1.93, 0.86, 49.29], [-5.77, 0.88, 48.9], [-5.76, 5.24, 48.73], [-3.81, 4.14, 47.94], [-0.03, 4.11, 47.93], [-3.99, 1.74, 47.79], [-7.55, 1.73, 47.79], [-3.7, 5.05, 45.7], [-0.15, 5.06, 45.7], [-3.87, 0.79, 45.56], [-7.65, 0.81, 45.55], [-1.92, 1.91, 44.71], [-1.93, 4.21, 44.54], [-5.76, 4.18, 44.3], [-5.75, 1.52, 44.27], [-1.91, 4.85, 42.33], [-1.93, 0.85, 42.3], [-5.77, 0.88, 42.06], [-5.76, 5.24, 41.89], [-3.81, 4.14, 41.05], [-0.03, 4.11, 41.04], [-3.99, 1.74, 40.9], [-7.55, 1.73, 40.9], [-3.7, 5.05, 38.81], [-0.15, 5.06, 38.81], [-3.87, 0.79, 38.67], [-7.65, 0.81, 38.65], [-1.92, 1.91, 37.81], [-1.93, 4.21, 37.64], [-5.76, 4.18, 37.41], [-5.75, 1.52, 37.37], [-1.91, 4.85, 35.44], [-1.93, 0.85, 35.41], [-5.77, 0.88, 35.17], [-5.76, 5.24, 35.0], [-3.81, 4.14, 34.16], [-0.03, 4.11, 34.14], [-3.99, 1.74, 34.0], [-7.55, 1.73, 34.0], [-3.7, 5.05, 31.91], [-0.15, 5.06, 31.91], [-3.89, 0.78, 31.78], [-7.64, 0.79, 31.77], [-1.93, 1.93, 31.02], [-1.93, 4.21, 30.76], [-5.77, 4.19, 30.46], [-5.76, 1.53, 30.51], [-1.93, 4.88, 28.56], [-1.92, 0.89, 28.65], [-5.76, 0.92, 28.31], [-5.77, 5.26, 28.03], [-3.85, 3.99, 27.54], [-0.01, 3.99, 27.53], [-3.95, 1.68, 27.18], [-7.57, 1.68, 27.18]], "largest_force_eV_per_A": 0.025}, "run_times": ["structure search with the learned potential PET-MAD and D3 (136 atoms): 399 s on 16 vCPUs (AMD EPYC).", "r²SCAN+rVV10 potentials and edges of a bulk crystal in our DFT code, 2 runs (3 to 16 atoms): 9 s each on 16 vCPUs (AMD EPYC, Intel Xeon).", "HSE06 band edges of a bulk crystal in our DFT code, 2 runs (3 to 16 atoms): 5 to 16 s each on 16 vCPUs (AMD EPYC, Intel Xeon).", "r²SCAN+rVV10 relaxation of a slab in our DFT code, 3 runs (64 to 136 atoms): 49 to 722 s each on 16 vCPUs (AMD EPYC, Intel Xeon).", "r²SCAN+rVV10 single point of a slab in our DFT code, 3 runs (64 to 136 atoms): 53 to 345 s each on 16 vCPUs (AMD EPYC, Intel Xeon)."]}